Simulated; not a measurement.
{"formula": "MgMnSe2", "space_group": "Pna2_1", "property": "magnetic ground state among collinear orders", "method": {"name": "r²SCAN+rVV10", "program": "dft", "known_error": "On insulators without a U in our tests, it told rightly whether a magnet has a net moment or is an antiferromagnet in 124 of 135, missed measured ordered moments by 0.4 μB on average, and gave an order to 9 of 22 that really have none. Its competing phases and elements may have used any of our builds. Put on one zero, their energies agreed within 0.13 meV per atom in nine of ten, but about one magnetic run in fifty ended in another state."}, "notes": ["The moments are spins alone, and a site's is that within a sphere whose radius is about 0.4 of its atom's shortest bond.", "Without a U, the gap in r²SCAN+rVV10 of a compound with moments on an open d shell can be several times too narrow."], "caution": "Some of these results are doubtful; see the notes after them.", "values": {"magnetic_order": "antiferromagnetic", "kind_of_order_is_decided_in_this_method": true, "net_moment_μB_per_formula_unit": 0.0, "site_moments_μB": {"Mn": [4.26, -4.26]}, "list_of_orders": [{"order": "the ground state's order (spins opposed in all of the Mn–Mn pairs at 4.16 Å, all at 4.18 Å, 1/3 at 7.23 Å and 2/3 at 7.25 Å)", "energy_meV_per_magnetic_atom": -68}, {"order": "spins opposed in half of the Mn–Mn pairs at 4.16 Å, all at 4.18 Å, half at 7.23 Å and 1/6 at 7.25 Å", "energy_meV_per_magnetic_atom": -54}, {"order": "spins opposed in half of the Mn–Mn pairs at 4.16 Å, all at 4.18 Å, half at 7.23 Å and half at 7.25 Å", "energy_meV_per_magnetic_atom": -53}, {"order": "spins opposed in all of the Mn–Mn pairs at 4.16 Å, half at 4.18 Å, 1/3 at 7.23 Å and half at 7.25 Å", "energy_meV_per_magnetic_atom": -51}, {"order": "parallel spins", "energy_meV_per_magnetic_atom": 0}]}, "structure": {"cell": {"a": 7.206, "b": 8.333, "c": 6.767}, "sites": [["Mg", "4a", 0.0847, 0.1244, 0], ["Mn", "4a", 0.082, 0.6255, -0.001], ["Se", "4a", 0.0801, 0.6227, 0.6258], ["Se", "4a", 0.0864, 0.1274, 0.6199]], "relaxed_in": "r²SCAN+rVV10", "starting_structure": "a guess, made by putting other elements into another crystal's structure, and relaxing or resizing it with learned potentials"}, "ground_state": {"method": "r²SCAN+rVV10", "program": "dft", "energy_above_hull_meV_per_atom": 28}, "notes_on_the_results": {"notes": ["By their coarse meshes of k-points, the list's energies can be several meV off.", "Spins are opposed in all of the Mn–Mn pairs at 4.15 Å and in none at 5.89 Å. The spins form alternating (010) layers, 2.1 Å apart.", "This is the lowest state found from 13 collinear starts. The list's distances and energies, per Mn, are from rougher runs with fewer k-points, on the structure relaxed from parallel spins. With the two compared states relaxed and with the full k-points, this state lies 71 meV per Mn below parallel spins. The list leaves out further states, from −38 up."]}}